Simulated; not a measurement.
{"formula": "MgZn3(CO3)4", "space_group": "R-3", "property": "band gap", "method": {"name": "HSE06, without phonons or spin–orbit coupling, but for the values that name the coupling", "program": "dft"}, "notes": ["Whether the gap is direct is left open, since the calculated cell is nearly 2 copies of a smaller one, whose bands it folds together."], "structure": {"cell": {"a": 4.647, "c": 29.899}, "sites": [["Mg", "3a", 0, 0, 0], ["Zn", "3b", 0, 0, 0.5], ["Zn", "6c", 0, 0, 0.2502], ["C", "6c", 0, 0, 0.125], ["C", "6c", 0, 0, 0.375], ["O", "18f", 0.0003, 0.2767, 0.875], ["O", "18f", 0.0041, 0.7256, 0.6251]], "relaxed_in": "r²SCAN", "starting_structure": "a guess, made by putting other elements into another crystal's structure, and relaxing or resizing it with learned potentials"}, "values": {"band_gap_eV": 5.98, "gap_type": null, "least_direct_gap_eV": null, "band_gap_with_spin_orbit_eV": 5.98}, "ground_state": {"method": "r²SCAN", "program": "dft", "energy_above_hull_meV_per_atom": 0, "band_gap_eV": 4.56, "magnetic_order": "none"}, "notes_on_the_results": {"notes": ["Spin–orbit coupling doesn't change the gap in r²SCAN on this structure, and so is taken not to change HSE06's."], "on_the_method": {"known_error": "In our tests on crystals other than halides to which it gave 4 to 6 eV, HSE06 missed 14 measured band gaps by 0.4 eV on average, nearly always too narrow, and 28 edges of absorption by as much, either way."}}, "run_times": {"this_property": ["HSE06 single point (20 atoms, 32 k-points): 21 s on 16 vCPUs (AMD EPYC).", "r²SCAN+SOC single point with band energies (20 atoms, 50 k-points, with a search for the band edges over many further k-points): 18 s on 16 vCPUs (AMD EPYC).", "Together these used 10 vCPU-minutes.", "Of these, the runs added for a study of the band edges with spin–orbit coupling (methods run: r²SCAN+SOC) used 4.8 vCPU-minutes.", "A calculation may also rest on runs that weren't added for it."]}}